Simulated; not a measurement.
{"formula": "V7C3", "space_group": "Pnma", "property": "Bader charges", "method": {"name": "r²SCAN, with Bader's analysis of the density", "program": "our DFT code", "known_error": "In our tests on over 100 crystals, our DFT code's and VASP's mean charges of an element differed by 0.01 e in the median, and by about 0.3 e at most, in perchlorates, where our DFT code's match a calculation with all the electrons."}, "notes": ["Sites are numbered by element in the order of the structure's list, and are given only where an element's atoms differ by 0.05 e or more.", "A Bader charge is not an oxidation state: in a salt it's usually smaller, and in an alloy it also counts how the atoms share the space.", "Our own script averages the atoms' charges, and gives any maximum of the density on a bond between two like atoms of a non-metal or metalloid to those atoms.", "Electrons between the atoms, as in an electride, count as an atom's unless the density has a maximum there."], "structure": {"cell": {"a": 4.393, "b": 7.293, "c": 12.833}, "sites": [["V", "4c", -0.007, 0.25, 0.1189], ["V", "4c", 0.2594, 0.25, 0.5823], ["V", "4c", 0.2597, 0.25, 0.7816], ["V", "8d", 0.0176, 0.5588, 0.6842], ["V", "8d", 0.246, 0.5633, 0.4732], ["C", "4c", 0.0269, 0.25, 0.4385], ["C", "8d", 0.0263, 0.5318, 0.1617]], "relaxed_in": "r²SCAN", "starting_structure": "a guess, made by putting other elements into another crystal's structure, and relaxing or resizing it with learned potentials"}, "values": {"mean_charges_e": {"V": 0.81, "C": -1.88}, "charges_of_unlike_sites_e": {"V1": 0.9, "V2": 0.96, "V3": 0.73, "V4": 0.91, "V5": 0.62}, "mean_basin_volumes_Å3": {"V": 10.0, "C": 10.9}}, "ground_state": {"method": "r²SCAN", "program": "our DFT code", "energy_above_hull_meV_per_atom": 79, "magnetic_order": "none"}, "run_times": {"this_property": ["Our DFT code, r²SCAN single point with Bader charges (40 atoms, 216 k-points): 2.4 min on 16 vCPUs (Intel Xeon)."]}}